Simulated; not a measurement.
{"formula": "Y4Ni3Ge8", "space_group": "Pmm2", "property": "Bader charges", "method": {"name": "r²SCAN, with Bader's analysis of the density", "program": "our DFT code", "known_error": "In our tests on over 100 crystals, our DFT code's and VASP's mean charges of an element differed by 0.01 e in the median, and by about 0.3 e at most, in perchlorates, where our DFT code's match a calculation with all the electrons."}, "notes": ["Sites are numbered by element in the order of the structure's list, and are given only where an element's atoms differ by 0.05 e or more.", "A Bader charge is not an oxidation state: in a salt it's usually smaller, and in an alloy it also counts how the atoms share the space.", "Our own script averages the atoms' charges, and gives any maximum of the density on a bond between two like atoms of a non-metal or metalloid to those atoms.", "Electrons between the atoms, as in an electride, count as an atom's unless the density has a maximum there."], "structure": {"cell": {"a": 4.056, "b": 4.095, "c": 16.596}, "sites": [["Y", "1a", 0, 0, 0], ["Y", "1b", 0, 0.5, 0.495], ["Y", "1c", 0.5, 0, 0.7841], ["Y", "1d", 0.5, 0.5, 0.2819], ["Ni", "1a", 0, 0, 0.2033], ["Ni", "1b", 0, 0.5, 0.7104], ["Ni", "1c", 0.5, 0, 0.5665], ["Ge", "1a", 0, 0, 0.3414], ["Ge", "1a", 0, 0, 0.6388], ["Ge", "1b", 0, 0.5, 0.132], ["Ge", "1b", 0, 0.5, 0.8489], ["Ge", "1c", 0.5, 0, 0.1333], ["Ge", "1c", 0.5, 0, 0.4287], ["Ge", "1d", 0.5, 0.5, 0.639], ["Ge", "1d", 0.5, 0.5, 0.941]], "relaxed_in": "r²SCAN", "starting_structure": "a guess, made by putting other elements into another crystal's structure, and relaxing or resizing it with learned potentials"}, "values": {"mean_charges_e": {"Y": 1.69, "Ni": -0.59, "Ge": -0.63}, "charges_of_unlike_sites_e": {"Y1": 1.66, "Y2": 1.71, "Y3": 1.72, "Y4": 1.69, "Ni1": -0.55, "Ni2": -0.6, "Ni3": -0.6, "Ge1": -0.87, "Ge2": -0.24, "Ge3": -0.49, "Ge4": -0.91, "Ge5": -0.49, "Ge6": -0.89, "Ge7": -0.25, "Ge8": -0.9}, "mean_basin_volumes_Å3": {"Y": 15.6, "Ni": 14.4, "Ge": 21.2}}, "ground_state": {"method": "r²SCAN", "program": "our DFT code", "energy_above_hull_meV_per_atom": 2, "magnetic_order": "none"}, "run_times": {"this_property": ["Our DFT code, r²SCAN single point with Bader charges (15 atoms, 324 k-points): 46 s on 16 vCPUs (AMD EPYC)."]}}